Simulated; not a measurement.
{"title": "Electromigration barriers: the Al vacancy in Al2Sc", "crystal": {"formula": "Al2Sc", "structure": "C15", "space group": "Fd-3m (227)", "r²SCAN conventional cell's edges in Å, and its angles": [7.557, 7.557, 7.557, 90.0, 90.0, 90.0]}, "method": "Plane-wave PAW DFT in our DFT code, in a periodic cell of 96 sites, at the perfect crystal's lattice at 0 K, with no spin–orbit coupling or zero-point energy. The learned potential PET-MAD proposed the starting structures, and gives none of the values. Structures and vibrations are r²SCAN's, without spin, with 0.25 eV of Gaussian smearing and k-points about 0.24 Å⁻¹ apart. Energies are single points on an interpolated mesh that is three times as fine, extrapolated from 0.15 eV of smearing to none, each with a search for lower electronic and magnetic states at 0.42 Å⁻¹. PBEsol and RPBE take those structures, scaled to their own volumes of the crystal. The smooth cutoff's middle is 360 eV in r²SCAN and 360 eV in the others. Each energy is corrected to zero pressure, by r²SCAN's stress and bulk modulus.", "lab_check": "This method missed its lab check. The main method differed from the measured values of 12 energies of vacancies' formation and migration by 12% on average; 5 elements' activation energies of self-diffusion by 3% on average; 5 elements' diffusion coefficients at high temperatures by a factor of 6.9 on average (all too low); 7 tracers' activation energies in compounds by 27% on average (5 too high); and 4 tracers' diffusion coefficients in compounds by a factor of 110 on average (all too low). Those are in Al, Co, Cu, Mo, MoSi2, Ni2Si, Ni3Al, NiAl, TiAl and W, and we found no firm value for Ru, Rh or Ir. Only the compounds' tracers were outside our limits. Compounds were taken as exactly stoichiometric, though a slight excess of one element can move their energies by more than these misses.", "our_tests": "In r²SCAN, in five or six crystals of high symmetry, cells of over twice the size moved 24 single defects' formation energies by 2% on average (0.13 eV at most), and 10 vacancies' barriers by 2% (0.08 eV). One of those cells' 9 searches for an interstitial missed its lowest form, by 0.2 eV. Denser k-points moved such energies by under 1% on average, and prefactors by up to threefold. A second search, on another potential, repeated 20 of 20 defects' barriers, and VASP's single points differed on 13 by under 1% on average (0.04 eV at most). A search can still miss a lower form or route. ", "about": "As this defect travels it carries 1 Al atom the other way. A migration barrier is the highest saddle of the lowest route found on which the defect advances without end, over the lowest form that has the same atoms, which needn't lie on that route. How much it carries depends on its number too, so the activation energy adds its formation energy, with atoms taken from or given to the bulk. That is an effective energy at 300 °C, with the chemical potentials that the bulk's single defects set at the exact composition. Rates are from classical harmonic transition-state theory, with the forms in equilibrium with each other, and are poor for barriers under about 0.15 eV. All methods use r²SCAN's vibrations of all the free atoms, in which any mode under 1.0 THz counts as that, but for a saddle's unstable one. Diffusion is that of a walk on the listed hops. A hop with no prefactor of its own takes that of r²SCAN's limiting one, and a form with no vibrations of its own takes the entropy of r²SCAN's lowest. The walk's count of parallel paths can be threefold off. The temperatures stand for a working chip, an accelerated test and the hottest step in making its wiring, at zero pressure. The current's force isn't calculated here. Lengths are in Å, volumes in Å³, charges in e and moments in μB. Bader charges are rough, and are left out where the program found their basins unstable.", "search": {"about": "The potential tried hops of near atoms of either element into an empty site, and of two in a chain where one alone fell back. The defect had to stay within about 5 Å across, with at most three further misplaced atoms or empty sites. It sought no saddle over 7 eV. r²SCAN screened the likely hops by single points, and refined the lowest routes by climbing-image elastic bands.", "on the potential": {"forms": 7, "elastic bands": 6}, "in r²SCAN": {"single points": 3, "relaxations": 1, "elastic bands": 1}}, "effective formation energy of its lowest form, eV": {"r²SCAN": 1.61, "PBEsol": 1.51, "RPBE": 1.39, "spread": "0.22 eV, or 15% of their mean size"}, "supercell": [[7.557, 7.557, 7.557], [-7.557, 7.557, 7.557], [-7.557, -7.557, 7.557]], "perfect crystal, in r²SCAN": {"Al": {"mean Bader charge": -0.68, "mean Bader volume": 20.5}, "Sc": {"mean Bader charge": 1.36, "mean Bader volume": 12.9}}, "forms, with energies over each method's lowest": [{"form": 1, "energy, eV": {"r²SCAN": 0.0, "PBEsol": 0.0, "RPBE": 0.0}, "in r²SCAN": {"parts": [{"part": "Al vacancy", "neighbours": {"Al": "6 at 2.56", "Sc": "6 at 3.20"}, "neighbours in the perfect cell": {"Al": "6 at 2.67", "Sc": "6 at 3.13"}, "neighbours' mean Bader charges": {"Al": -0.71, "Sc": 1.34}}], "structure": {"elements, in order": "Al63Sc32", "positions": [[-2.7816, 10.4715, 10.4713], [-4.6427, -2.7819, 10.4709], [2.9143, 2.9145, 4.7752], [0.9392, 4.723, 8.5071], [0.9514, 2.84, 6.6174], [-0.9509, 4.7268, 6.6186], [-0.9438, 2.8331, 8.5017], [4.7418, 8.4647, 8.4648], [4.6704, 6.5311, 6.531], [-4.7285, 0.9374, 14.163], [2.8287, 6.6059, 8.4945], [0.9084, 0.9083, 12.2988], [-6.6189, 6.6063, 17.9427], [-0.9507, 0.9376, 10.3856], [-1.025, -1.0251, 12.2278], [-2.8338, -2.8339, 4.7232], [-10.3946, 2.8277, 10.397], [2.8278, 4.7194, 10.397], [-4.7332, -4.733, 4.7258], [0.981, 0.981, 4.7045], [-6.6125, 6.6177, 10.3855], [-0.9394, 0.9445, 2.8285], [-0.9346, -0.9346, 4.7206], [-2.8338, 4.723, 12.2801], [-2.8377, 2.8401, 10.3847], [-4.7332, 4.7258, 10.381], [-4.7293, 2.84, 12.2764], [0.9503, 8.4959, 12.28], [0.9447, 6.613, 10.39], [-0.9392, 8.5084, 10.3968], [-0.9384, 6.6062, 12.2837], [-2.8338, 4.723, 4.7231], [-2.8314, 2.8237, 2.8238], [-4.7166, 4.7194, 17.9416], [-4.7168, 2.8276, 4.7194], [-6.5762, -2.8525, 8.538], [-6.6125, -4.7285, 6.6178], [-0.9346, 4.7206, 14.1793], [-8.4964, -4.7287, 8.5015], [-2.8339, 0.9502, 8.4962], [-2.8302, -0.9384, 6.6063], [-4.724, 0.9445, 6.6132], [-4.7172, -0.9394, 8.5086], [-6.6066, 4.723, 16.053], [-6.6124, 2.8331, 14.1701], [-8.4954, 4.727, 14.1634], [-8.4962, 2.84, 16.0656], [-2.8337, 8.4961, 16.0639], [-2.8302, 6.6063, 14.1753], [-4.717, 8.5086, 14.1745], [-4.7238, 6.6132, 16.0585], [-6.6488, 4.7417, 8.4653], [-6.619, 2.8287, 6.6063], [-1.0249, 12.2279, 14.0889], [-8.5077, 2.8286, 8.4945], [-2.8523, 8.538, 8.5381], [-2.8367, 6.6223, 6.6224], [-12.2854, 0.9449, 14.175], [-4.7285, 6.6178, 8.5017], [-6.618, 0.9502, 12.28], [-6.6056, -0.9395, 10.397], [-8.5009, 0.9447, 10.3901], [-8.5079, -0.9384, 12.2839], [-0.0051, -0.005, -0.0049], [1.894, 1.8941, 1.8941], [-3.7723, -0.0055, 3.7763], [-1.8869, 1.8944, 5.6619], [0.0142, 3.7847, 3.7848], [1.8309, 5.6905, 5.6903], [-3.7721, -3.7717, 7.5721], [-1.8664, -1.8664, 9.3891], [0.0095, 0.0094, 7.5475], [1.88, 1.8799, 9.456], [3.756, 3.7553, 7.6144], [-1.8957, -1.8958, 1.8744], [-7.5478, -0.0094, 7.5662], [-5.6774, 1.8993, 9.4366], [-3.7809, 3.7845, 7.5517], [-1.8953, 5.6701, 9.4515], [-0.0096, 7.5661, 7.5663], [1.8993, 9.4363, 9.4365], [-3.8011, 0.0577, 11.3126], [-1.8958, 1.8741, 13.2181], [-0.0052, 3.7761, 11.3416], [-5.6624, -1.8954, 5.6703], [-11.3375, -0.0051, 11.3416], [-9.4522, 1.8946, 13.2275], [-7.5624, 3.7846, 11.3331], [-5.6624, 5.6702, 13.2187], [-3.7721, 7.5717, 11.3419], [-1.8665, 9.3891, 13.2468], [0.0586, 11.3126, 11.3127], [-5.6824, 5.6614, 5.6613], [-3.7723, 3.7761, 15.1086], [-9.4439, -1.8952, 9.4514]]}}}], "hops, with energies likewise": [{"hop": 1, "from form": 1, "to form": 1, "moves": ["Al goes 2.44 Å along about ⟨011⟩, from Al's site to Al's site"], "saddle, eV": {"r²SCAN": 0.62, "PBEsol": 0.47, "RPBE": 0.49}, "r²SCAN Vineyard prefactor from form 1, THz": 6.7}], "directions": {"in any direction": {"the hops in one period of r²SCAN's route, each in some orientation and sense": [1, 1], "limiting hop": {"r²SCAN": 1, "PBEsol": 1, "RPBE": 1}, "migration barrier, eV": {"r²SCAN": 0.62, "PBEsol": 0.47, "RPBE": 0.49, "spread": "0.15 eV, or 29% of their mean size"}, "activation energy, with its formation, eV": {"r²SCAN": 2.23, "PBEsol": 1.98, "RPBE": 1.88, "spread": "0.35 eV, or 17% of their mean size"}, "r²SCAN migration volume": 1.0, "rates": {"r²SCAN unstable mode, i THz": 3.6, "r²SCAN Vineyard prefactor from form 1, in the fixed cell, THz": 6.7, "prefactor with thermal expansion, as used, THz": 8.7, "log10 of the passages over one such saddle each way, per second, over the number of defects in the lowest form": {"100 °C": {"r²SCAN": 4.5, "PBEsol": 6.6, "RPBE": 6.4, "spread": 2.1}, "300 °C": {"r²SCAN": 7.5, "PBEsol": 8.8, "RPBE": 8.7, "spread": 1.3}, "400 °C": {"r²SCAN": 8.3, "PBEsol": 9.4, "RPBE": 9.3, "spread": 1.1}}}, "log10 of the defect's own diffusion coefficient at 300 °C, in cm²/s": {"r²SCAN": -7.7, "PBEsol": -6.4, "RPBE": -6.5}, "limiting saddle, in r²SCAN": {"moving atoms": [{"element": "Al", "off the straight line": 0.31, "neighbours": {"Al": "2 at 2.59, 4 at 3.18", "Sc": "1 at 2.69, 2 at 2.87"}}], "structure": {"elements, in order": "Al63Sc32", "positions": [[-2.4708, 11.3353, 11.3355], [-4.6955, -2.8477, 10.4045], [2.8615, 2.8475, 4.7094], [0.936, 4.7302, 8.506], [0.9584, 2.8493, 6.6052], [-0.95, 4.7366, 6.6253], [-0.9438, 2.8411, 8.5033], [4.7346, 8.4605, 8.4605], [4.6781, 6.5257, 6.5256], [-4.7338, 0.9349, 14.1639], [2.8232, 6.607, 8.4918], [0.9077, 0.9058, 12.2977], [-6.594, 6.6196, 17.9395], [-0.9473, 0.9376, 10.386], [-1.0234, -1.0716, 12.1843], [-2.8425, -2.834, 4.7227], [-10.3995, 2.834, 10.3912], [2.8149, 4.7303, 10.3938], [-4.7421, -4.7303, 4.7201], [0.9584, 0.9517, 4.7077], [-6.621, 6.6079, 10.3838], [-0.9501, 0.9317, 2.8204], [-0.9438, -0.9464, 4.7159], [-2.8425, 4.7228, 12.2799], [-2.8425, 2.8342, 10.3909], [-4.7421, 4.7201, 10.3836], [-4.7421, 2.8369, 12.2873], [0.963, 8.4943, 12.2883], [0.9077, 6.6512, 10.3732], [-1.0235, 8.6286, 10.4866], [-0.9473, 6.6193, 12.2849], [-2.8228, 4.7338, 4.7338], [-2.8228, 2.8231, 2.8231], [-4.683, 4.7321, 17.9388], [-4.683, 2.8248, 4.7321], [-6.5986, -2.8493, 8.5087], [-6.621, -4.7301, 6.6079], [-0.9438, 4.7159, 14.1675], [-8.507, -4.7366, 8.4886], [-2.8321, 0.9585, 8.4912], [-2.8321, -0.9342, 6.5985], [-4.7155, 0.9428, 6.6141], [-4.7189, -0.942, 8.4989], [-6.594, 4.7314, 16.0513], [-6.6493, 2.8163, 14.2081], [-8.5043, 4.7279, 14.1763], [-8.5804, 2.9296, 16.1855], [-2.8321, 8.4912, 16.0724], [-2.8322, 6.5985, 14.1797], [-4.7189, 8.4989, 14.172], [-4.7155, 6.6141, 16.0567], [-6.6493, 4.7407, 8.4627], [-6.594, 2.8256, 6.6196], [-1.0234, 12.1842, 14.0422], [-8.5042, 2.829, 8.4946], [-2.879, 8.5884, 8.5883], [-2.8224, 6.6534, 6.6534], [-12.2908, 0.95, 14.1791], [-4.7338, 6.6221, 8.507], [-6.6209, 0.9491, 12.2871], [-6.5986, -0.9517, 10.4062], [-8.5008, 0.9464, 10.3981], [-8.507, -0.9317, 12.2935], [-0.0179, -0.0203, -0.0202], [1.8318, 1.8703, 1.8703], [-3.7725, -0.0053, 3.771], [-1.8813, 1.8995, 5.6575], [0.0099, 3.7785, 3.7785], [1.8319, 5.6866, 5.6866], [-3.799, -3.7542, 7.534], [-1.8449, -1.7944, 9.3514], [0.0196, 0.0226, 7.5343], [1.8836, 1.8892, 9.455], [3.758, 3.7541, 7.5798], [-1.9037, -1.9032, 1.869], [-7.5373, -0.0227, 7.5797], [-5.6734, 1.898, 9.4462], [-3.7725, 3.7859, 7.5622], [-1.9037, 5.688, 9.4602], [-0.0179, 7.5771, 7.5772], [1.8935, 9.4389, 9.439], [-3.799, 0.0228, 11.3112], [-1.9037, 1.8689, 13.2108], [-0.0136, 3.7784, 11.3355], [-5.6734, -1.8892, 5.6589], [-11.3295, 0.0052, 11.3429], [-9.4607, 1.9031, 13.2451], [-7.5706, 3.7785, 11.3355], [-5.6734, 5.6589, 13.2247], [-3.799, 7.534, 11.3599], [-1.8448, 9.3512, 13.3197], [0.2217, 11.3354, 11.3354], [-5.6635, 5.6749, 5.675], [-3.7725, 3.771, 15.1087], [-9.4383, -1.8996, 9.4565]]}}}}, "for reference, copper's vacancy, calculated alike": {"migration barrier, eV": {"r²SCAN": 0.81, "PBEsol": 0.82, "RPBE": 0.69}, "activation energy, with its formation, eV": {"r²SCAN": 1.96, "PBEsol": 2.07, "RPBE": 1.68}}, "run_times": ["r²SCAN relaxation of the crystal, and its stresses in each functional, in our DFT code (6 atoms): 34 s on 16 vCPUs (AMD EPYC).", "r²SCAN relaxation in our DFT code (96 atoms): 10 s on 16 vCPUs (AMD EPYC).", "r²SCAN single point, with a search for lower electronic states, in our DFT code (96 atoms): 374 s on 16 vCPUs (AMD EPYC).", "PBEsol single point, with a search for lower electronic states, in our DFT code (96 atoms): 91 s on 16 vCPUs (Intel Xeon).", "RPBE single point, with a search for lower electronic states, in our DFT code (96 atoms): 99 s on 16 vCPUs (AMD EPYC).", "r²SCAN vibrations in our DFT code, 4 runs (95 to 96 atoms): 9 to 93 s each on one H200.", "search for forms and paths on a learned potential (95 atoms): 132 s on 16 vCPUs (AMD EPYC).", "r²SCAN single points on proposed structures in our DFT code (95 atoms): 61 s on 16 vCPUs (Intel Xeon).", "r²SCAN relaxation in our DFT code (95 atoms): 7 s on one H200.", "r²SCAN climbing-image elastic band in our DFT code (95 atoms): 15 s on one H200.", "r²SCAN single point, with a search for lower electronic states, in our DFT code, 2 runs (95 atoms): 23 to 41 s each on one H200.", "PBEsol single point, with a search for lower electronic states, in our DFT code, 2 runs (95 atoms): 11 to 13 s each on one H200.", "RPBE single point, with a search for lower electronic states, in our DFT code, 2 runs (95 atoms): 11 to 15 s each on one H200."]}